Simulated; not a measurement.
{"formula": "CaGa2As2", "space_group": "P6_3/mmc", "property": "phonon spectrum", "method": {"name": "harmonic phonons by finite displacements in r²SCAN", "program": "The DFT code for the forces and phonopy 4.13 for the interpolation, with our own scripts for the force constants and sums", "known_error": "In our tests of r²SCAN on insulators without moments, the highest optical frequency at Γ, without any longitudinal shift, was typically 1.3% from the measured one (91 crystals) and the entropy at 298 K 1.2% (62), with nine in ten within about 6 and 4%, but one soft polar mode was 30% too low."}, "notes": ["The force constants are from frozen waves at 4 distinct wavevectors, on a superlattice that is at least 7 Å across. The softest waves were calculated again with more k-points.", "On a superlattice under 10 Å across the displacements may be off by 5% or more, since it has few of the long waves on which they rest.", "The sums over the modes are given whether or not the crystal survives to each temperature, and leave out anharmonicity and thermal expansion.", "An instability between the calculated wavevectors could be missed, as could a weak one to a uniform strain.", "The Debye temperature is that of a Debye spectrum with the same mean frequency, and can lie far from the usual one, which rests on the sound waves.", "The dispersion's lines are in the reciprocal axes of the conventional cell, and run from Γ up to the wave that doubles the primitive cell. A point with * is interpolated, which is least sure for the lowest branches, and can make a real mode imaginary. On a superlattice under 10 Å across, a low mode with * can be off by half or more, as one was in our test of HfVGe. Without the LO–TO splitting, its longitudinal modes may be too low at ζ = 0, and any interpolated point is less sure."], "caution": "Some of these results are doubtful; see the notes after them.", "values": {"has_imaginary_modes": false, "highest_frequency_cm-1": 280, "optical_frequencies_at_gamma_cm-1": [50, 50, 57, 57, 76, 76, 83, 110, 140, 140, 141, 141, 151, 185, 209, 209, 210, 211, 211, 214, 214, 216, 217, 217, 244, 279, 280], "frequencies_at_zone_boundary_cm-1": {"A": [29, 29, 29, 29, 48, 48, 70, 70, 70, 70, 135, 135, 140, 140, 140, 140, 210, 210, 210, 210, 211, 211, 216, 216, 216, 216, 243, 243, 279, 279], "M": [66, 66, 79, 86, 86, 88, 96, 107, 116, 124, 142, 144, 148, 150, 183, 189, 195, 196, 202, 203, 208, 210, 211, 215, 216, 217, 219, 232, 274, 275], "L": [71, 71, 75, 75, 92, 92, 96, 96, 128, 128, 138, 138, 149, 149, 186, 186, 196, 196, 204, 204, 205, 205, 214, 214, 218, 218, 226, 226, 275, 275]}, "dispersion_cm-1": {"(ζ, 0, 0)": {"ζ = 0": [0, 0, 0, 50, 50, 57, 57, 76, 76, 83, 110, 140, 140, 141, 141, 151, 185, 209, 209, 210, 211, 211, 214, 214, 215, 217, 217, 244, 279, 280], "ζ = 1/4*": [55, 58, 67, 73, 74, 79, 84, 99, 108, 122, 131, 138, 141, 145, 163, 177, 179, 190, 197, 199, 204, 211, 214, 218, 219, 222, 227, 228, 275, 277], "ζ = 1/2": [66, 66, 79, 86, 86, 88, 96, 107, 116, 124, 142, 144, 148, 150, 183, 189, 195, 196, 202, 203, 208, 210, 211, 215, 216, 217, 219, 232, 274, 275]}, "(ζ, ζ, 0)": {"ζ = 0": [0, 0, 0, 50, 50, 57, 57, 76, 76, 83, 110, 140, 140, 141, 141, 151, 185, 209, 209, 210, 211, 211, 214, 214, 215, 217, 217, 244, 279, 280], "ζ = 1/3*": [79, 79, 83, 83, 98, 117, 118, 118, 120, 139, 140, 145, 161, 161, 181, 181, 186, 186, 195, 195, 200, 200, 212, 219, 220, 220, 224, 229, 272, 272], "ζ = 1/2": [66, 66, 79, 86, 86, 88, 96, 107, 116, 124, 142, 144, 148, 150, 183, 189, 195, 196, 202, 203, 208, 210, 211, 215, 216, 217, 219, 232, 274, 275]}, "(0, 0, ζ)": {"ζ = 0": [0, 0, 0, 50, 50, 57, 57, 76, 76, 83, 110, 140, 140, 141, 141, 151, 185, 209, 209, 210, 211, 211, 214, 214, 215, 217, 217, 244, 279, 280], "ζ = 1/4*": [15, 15, 26, 42, 42, 63, 63, 68, 74, 74, 122, 140, 140, 141, 141, 146, 201, 209, 209, 211, 211, 213, 215, 215, 217, 217, 220, 250, 279, 280], "ζ = 1/2": [29, 29, 29, 29, 48, 48, 70, 70, 70, 70, 135, 135, 140, 140, 140, 140, 210, 210, 210, 210, 211, 211, 216, 216, 216, 216, 243, 243, 279, 279]}}, "density_of_states": {"bin_width_cm-1": 20, "percent_of_modes": [0, 1, 2, 10, 11, 6, 9, 7, 7, 11, 19, 10, 0, 7]}, "mean_frequency_cm-1": 162, "mean_frequency_by_element_cm-1": {"Ca": 167, "Ga": 161, "As": 161}, "debye_temperature_of_the_mean_frequency_K": 312, "widest_gap_cm-1": 22, "branch_groups": [{"branches": 28, "range_cm-1": [0, 250], "kinetic_energy_percent": {"As": 42, "Ga": 37, "Ca": 21}}, {"branches": 2, "range_cm-1": [272, 280], "kinetic_energy_percent": {"Ga": 85, "As": 14}}], "zero_point_energy_meV_per_atom": 30.2, "vibrational_free_energy_meV_per_atom": {"50 K": 30, "100 K": 26, "200 K": 7, "298 K": -24, "600 K": -159, "1000 K": -399}, "vibrational_entropy_J_per_K_mol_atoms": {"50 K": 3.4, "100 K": 11.4, "200 K": 24.9, "298 K": 34.0, "600 K": 50.9, "1000 K": 63.6}, "isochoric_heat_capacity_J_per_K_mol_atoms": {"50 K": 7.2, "100 K": 16.0, "200 K": 22.0, "298 K": 23.5, "600 K": 24.6, "1000 K": 24.8}, "isochoric_specific_heat_at_298_K_J_per_g_K": 0.357, "mean_on_site_force_constant_N_per_m": {"Ca": 70, "Ga": 128, "As": 131}, "rms_displacement_along_one_axis_at_298_K_Å": {"Ca": 0.1, "Ga": 0.095, "As": 0.087}, "rms_displacement_along_one_axis_at_0_K_Å": {"Ca": 0.053, "Ga": 0.044, "As": 0.041}, "rms_displacement_by_axis_at_298_K_Å": {"Ca": {"c": 0.106, "perpendicular to c": 0.097}, "Ga": {"c": 0.093, "perpendicular to c": 0.095}, "As": {"c": 0.093, "perpendicular to c": 0.085}}}, "structure": {"cell": {"a": 3.975, "c": 16.729}, "sites": [["Ca", "2a", 0, 0, 0], ["Ga", "4f", "1/3", "2/3", 0.1769], ["As", "4f", "1/3", "2/3", 0.6153]], "relaxed_in": "r²SCAN", "starting_structure": "a guess, made by putting other elements into another crystal's structure, and relaxing or resizing it with learned potentials"}, "ground_state": {"method": "r²SCAN", "program": "dft", "energy_above_hull_meV_per_atom": 0, "magnetic_order": "none"}, "notes_on_the_results": {"notes": ["With so small a gap the electrons are smeared by 0.15 eV, as a metal's are, which can put some of them across it.", "The band gap in r²SCAN is too small for Born charges, so the LO–TO splitting is left out near Γ, and the top of each band of modes may be too low. So may the highest frequency, and any gap between the bands may be too wide or not be real.", "The zone's boundary is listed only where a wave doubles the cell. The softest mode there has 45% of its kinetic energy on As, 43% on Ga and 12% on Ca, and moves the atoms mostly perpendicular to c.", "The remaining notes are on the crystal's structure and ground state.", "In r²SCAN, a gap as narrow as this crystal's is often half the real one, or less."]}, "run_times": {"this_property": ["r²SCAN single point, 2 runs (10 atoms): 33 s (576 k-points) and 56 s (1,024 k-points) on 4 vCPUs (Intel Xeon).", "r²SCAN single point, 23 runs: from 22 s (10 atoms, 576 k-points) to 2.4 min (20 atoms, 288 k-points) on 16 vCPUs, summing to 32 min.", "phonopy, phonon spectrum and thermal properties from given force constants (10 atoms): 2 s on 4 vCPUs (AMD EPYC).", "phonopy, phonon density of states from given force constants (10 atoms): 2 s on 4 vCPUs (AMD EPYC).", "phonopy, phonon dispersion from given force constants (10 atoms): 2 s on 4 vCPUs (AMD EPYC).", "Together these used 8.5 vCPU-hours."]}}